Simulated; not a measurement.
{"subject": "Diffusion of Cl along the coincidence interface of Cu(111) with N-terminated wurtzite AlN(000-1)", "series": ["Solutes and the host's own atoms diffusing along the coincidence interface of Cu(111) with N-terminated wurtzite AlN(000-1), in which the moving element changes", "Diffusion of Cl along interfaces of Cu (fcc), in which the liner or cap changes"], "method": "Plane-wave PAW r²SCAN, at a cutoff of 510 eV, with no spin–orbit coupling, zero-point energy, tunnelling or entropy. The periodic cell has 160 sites and one defect, 9.1 Å from its images. Its size is fixed, as are the atoms at its second interface, 14.5 Å away through the Cu and 10.2 Å on the other side. The perfect crystal's cell has 108 sites, and meshes that are about as dense. A learned potential proposed the defect's forms and the hops between them, some of several atoms at once, from 4.5 Å into the Cu, where heights are negative, to 1.0 Å beyond the interface. The guest wasn't tried on the sites of the AlN or inside that, where it may lie lower. An optimiser of ours then relaxed on r²SCAN's forces the forms that might be lowest, and the forms and saddles of the lowest routes, aiming at 0.03 eV/Å, on 6 k-points and with a Gaussian smearing of 0.25 eV. Those runs had no spin. It passed by those of the host's hops that the potential, corrected by the case's DFT results, put about 0.3 eV or more under their route's top. Hops in which atoms pass from site to site in a ring round the cell were left out. Each relaxed hop was traced from end to end, in steps that move no atom by more than about 1 Å, so a short one may have no points but its ends and its top. No frequencies were calculated. Each energy is a single point on 34 k-points, with a search for lower electronic states, extrapolated from a smearing of 0.15 eV. There the program solves a few k-points and interpolates to the rest, and the search's trials take a coarser mesh. The other methods are such single points on r²SCAN's deciding structures, on 34 k-points, scaled to their own volume of Cu: PBEsol (480 eV, lengths × 0.9964) and RPBE (480 eV, lengths × 1.0269). Lengths, charges and moments are r²SCAN's. A route is a chain of hops that carries Cl on without end, at least partly along the named direction, and its migration barrier is its highest point over that defect's lowest form. A guest and its vacancy or extra atom travel together, within about half the cell's width, so routes on which they part are left out. Each activation energy counts from the lowest state in its own cell, so where the interface binds the mover it can have a higher one than the crystal and still carry more. An activation energy adds the cost of forming that defect from the lowest state of Cl in the same cell, with the host's atoms taken from or given to the perfect crystal.", "known_errors": "In random cases without a gap, a second search, twice as hard and on another potential, changed the easiest direction's value by 0.03 eV on average (2% of the mean value), and by over 0.1 eV in 4 of 32, and the other direction's by 0.02 eV on average (1% of the mean value), and by over 0.1 eV in 3 of 32. In tests, mostly of metals' grain boundaries, a new search in a cell of about twice the area changed the easiest direction's value by 0.15 eV on average (8% of the mean value), and by over 0.1 eV in 7 of 12, and the other direction's by 0.13 eV on average (6% of the mean value), and by over 0.1 eV in 3 of 11. One ordered boundary or interface at 0 K isn't a real one, which is more disordered and has many routes.", "lab_check": "This sort missed its lab check, of activation energies along wires' interfaces. Differences between liners or caps were off by 0.39 eV, or 128% of their measured size. Real liners and caps are often amorphous, and ours are crystals.", "clean_interface": {"method": "r²SCAN", "surface_cells_of_wire_and_partner": [13, 9], "angle_between_their_shortest_lattice_vectors_deg": 13.9, "wire_strain_percent": 0, "partner_principal_strains_percent": [-2.2, -2.2], "wire_thickness_A": 14.5, "partner_thickness_A": 10.3, "wire_atoms_in_a_full_layer": 13, "wire_atoms_added_at_the_interface": -3, "wires_outer_layers": [{"atoms": 10, "spacing_from_the_partners_first_layer_A": 1.85}], "pairs_across_the_interface": {"Cu-Al": {"shortest_A": 2.76, "within_3.04_A": {"pairs_per_nm2": 25.0, "mean_A": 2.9}}, "Cu-N": {"shortest_A": 1.92, "within_2.44_A": {"pairs_per_nm2": 16.7, "mean_A": 2.06}}}, "work_of_parting_one_layer_within_the_wire_J_m2": 3.4, "found_by": "learned potentials' searches over translations and the number of the wire's atoms, with the lowest forms relaxed in r²SCAN. The orientation and termination were chosen, and the interface was kept sharp."}, "in_the_perfect_crystal": [{"defect": "Cl on a site", "searched": {"PET-MAD": {"starts": 5, "forms": 1}, "r²SCAN": {"forms": 1}}, "forms": [{"form": "A", "Cl": {"neighbours_A": {"Cu": [2.6, 2.6, 2.61, 2.61, 2.61, 2.61, 2.61, 2.62, 2.62, 2.62, 2.62, 2.62]}, "next_atom_beyond_those_A": 3.58, "Voronoi_volume_A3": 12.6, "from_the_nearest_Cu_site_A": 0.01, "Bader_charge_e": -0.61}, "over_the_lowest_form_eV": {"r²SCAN": 0.0}}], "lowest_form_over_the_lowest_state_of_Cl_here_eV": {"r²SCAN": 0.0, "PBEsol": 0.0, "RPBE": 0.0}}, {"defect": "Cl in place of Cu, with one Cu vacancy", "searched": {"PET-MAD": {"starts": 20, "forms": 5, "paths": 17}, "r²SCAN": {"forms": 2, "paths": 1, "further_tops_looked_at": 3}}, "forms": [{"form": "A", "Cl": {"neighbours_A": {"Cu": [2.33, 2.33, 2.33, 2.33]}, "next_atom_beyond_those_A": 2.82, "Voronoi_volume_A3": 15.1, "from_the_nearest_Cu_site_A": 1.17, "Bader_charge_e": -0.59}, "emptiest_Cu_site_before_it_was_emptied": {"neighbours_A": {"Cu": [2.53, 2.53, 2.53, 2.53, 2.53, 2.53, 2.53, 2.53, 2.53, 2.53, 2.53, 2.53]}, "next_atom_beyond_those_A": 3.58, "Voronoi_volume_A3": 11.4}, "nearest_atom_to_that_site_now_A": 1.36, "Cl_to_that_A": 1.36, "over_the_lowest_form_eV": {"r²SCAN": 0.0}}, {"form": "B", "Cl": {"neighbours_A": {"Cu": [2.58, 2.58, 2.59, 2.59, 2.6, 2.6, 2.61, 2.62, 2.63, 2.63, 2.67, 2.68]}, "next_atom_beyond_those_A": 3.56, "Voronoi_volume_A3": 12.6, "from_the_nearest_Cu_site_A": 0.04, "Bader_charge_e": -0.61}, "emptiest_Cu_site_before_it_was_emptied": {"neighbours_A": {"Cu": [2.53, 2.53, 2.53, 2.53, 2.53, 2.53, 2.53, 2.53, 2.53, 2.53, 2.53, 2.53]}, "next_atom_beyond_those_A": 3.58, "Voronoi_volume_A3": 11.4}, "nearest_atom_to_that_site_now_A": 2.43, "Cl_to_that_A": 4.42, "over_the_lowest_form_eV": {"r²SCAN": 0.86}}], "lowest_form_over_the_lowest_state_of_Cl_here_eV": {"r²SCAN": 0.28, "PBEsol": 0.48, "RPBE": 0.24}, "main_hops": [{"hop": 1, "between_forms": ["A", "B"], "atoms_that_move_A": [["Cu", 2.44], ["Cl", 1.21]], "Cl_at_the_top": {"neighbours_A": {"Cu": [2.37, 2.4, 2.42, 2.52, 2.59, 2.71, 2.75, 2.82, 2.86, 2.86, 2.94]}, "next_atom_beyond_those_A": 3.04, "Voronoi_volume_A3": 13.3, "Bader_charge_e": -0.6}, "top_over_its_two_ends_eV": {"r²SCAN": [1.16, 0.3]}, "top_over_the_lowest_form_eV": {"r²SCAN": 1.16}}], "lowest_route_in_any_direction": {"hops_in_a_repeat": 7, "repeat_A": 2.53, "highest_hop": 1, "migration_barrier_eV": {"r²SCAN": 1.16, "PBEsol": 1.12, "RPBE": 1.01}}}, {"defect": "Cl as an interstitial, or on a site beside an interstitial Cu atom", "not_calculated": "The learned potential put this defect's forms, and any routes that it found, over 1 eV above another's."}], "at_the_interface": [{"defect": "Cl on a site", "searched": {"PET-MAD": {"starts": 25, "forms": 9}, "r²SCAN": {"forms": 3}}, "forms": [{"form": "A", "Cl": {"height_A": -2.04, "neighbours_A": {"Cu": [2.52, 2.62, 2.72, 2.72, 2.73, 2.79, 2.82, 2.94, 2.96]}, "next_atom_beyond_those_A": 3.28, "Voronoi_volume_A3": 17.7, "from_the_nearest_Cu_site_A": 0.9, "Bader_charge_e": -0.57}, "host_atoms_well_off_their_sites": 3, "over_the_lowest_form_eV": {"r²SCAN": 0.0}}, {"form": "B", "Cl": {"height_A": -1.42, "neighbours_A": {"Cu": [2.3, 2.31, 2.31, 2.44, 2.44, 2.44]}, "next_atom_beyond_those_A": 2.97, "Voronoi_volume_A3": 14.0, "from_the_nearest_Cu_site_A": 0.62, "Bader_charge_e": -0.55}, "over_the_lowest_form_eV": {"r²SCAN": 0.09}}], "lowest_form_over_the_lowest_state_of_Cl_here_eV": {"r²SCAN": 0.11, "PBEsol": 0.18, "RPBE": 0.13}}, {"defect": "Cl in place of Cu, with one Cu vacancy", "searched": {"PET-MAD": {"starts": 192, "forms": 139, "paths": 434}, "r²SCAN": {"forms": 16, "paths": 8, "further_tops_looked_at": 14}}, "forms": [{"form": "A", "Cl": {"height_A": -1.84, "neighbours_A": {"Cu": [2.28, 2.29, 2.34, 2.51, 2.75]}, "next_atom_beyond_those_A": 3.04, "Voronoi_volume_A3": 16.4, "from_the_nearest_Cu_site_A": 1.22, "Bader_charge_e": -0.57}, "emptiest_Cu_site_before_it_was_emptied": {"height_A": -2.9, "neighbours_A": {"Cu": [2.42, 2.5, 2.51, 2.51, 2.51, 2.53, 2.55, 2.55, 2.55, 2.55, 2.57]}, "next_atom_beyond_those_A": 3.43, "Voronoi_volume_A3": 12.1}, "nearest_atom_to_that_site_now_A": 1.35, "Cl_to_that_A": 1.35, "over_the_lowest_form_eV": {"r²SCAN": 0.0}}, {"form": "B", "Cl": {"height_A": -1.87, "neighbours_A": {"Cu": [2.27, 2.29, 2.46, 2.46, 2.55]}, "next_atom_beyond_those_A": 3.1, "Voronoi_volume_A3": 16.1, "from_the_nearest_Cu_site_A": 1.28, "Bader_charge_e": -0.58}, "emptiest_Cu_site_before_it_was_emptied": {"height_A": -0.8, "neighbours_A": {"N": [2.41, 2.41, 2.41], "Cu": [2.44, 2.44, 2.44, 2.55, 2.55, 2.55], "Al": [2.88, 2.88, 2.88]}, "next_atom_beyond_those_A": 3.63, "Voronoi_volume_A3": 13.0}, "nearest_atom_to_that_site_now_A": 1.42, "Cl_to_that_A": 1.42, "over_the_lowest_form_eV": {"r²SCAN": 0.02}}, {"form": "C", "Cl": {"height_A": -1.92, "neighbours_A": {"Cu": [2.29, 2.3, 2.42, 2.46, 2.61]}, "next_atom_beyond_those_A": 3.09, "Voronoi_volume_A3": 16.3, "from_the_nearest_Cu_site_A": 1.2, "Bader_charge_e": -0.58}, "emptiest_Cu_site_before_it_was_emptied": {"height_A": -0.8, "neighbours_A": {"N": [2.41, 2.41, 2.41], "Cu": [2.44, 2.44, 2.44, 2.55, 2.55, 2.55], "Al": [2.88, 2.88, 2.88]}, "next_atom_beyond_those_A": 3.63, "Voronoi_volume_A3": 13.0}, "nearest_atom_to_that_site_now_A": 2.07, "Cl_to_that_A": 2.59, "host_atoms_well_off_their_sites": 1, "over_the_lowest_form_eV": {"r²SCAN": 0.03}}, {"form": "D", "Cl": {"height_A": -1.45, "neighbours_A": {"Cu": [2.22, 2.23, 2.38, 2.42, 2.51, 2.58]}, "next_atom_beyond_those_A": 2.9, "Voronoi_volume_A3": 14.6, "from_the_nearest_Cu_site_A": 1.85, "Bader_charge_e": -0.57}, "emptiest_Cu_site_before_it_was_emptied": {"height_A": -2.93, "neighbours_A": {"Cu": [2.43, 2.49, 2.5, 2.51, 2.51, 2.53, 2.53, 2.54, 2.55, 2.55, 2.61]}, "next_atom_beyond_those_A": 3.38, "Voronoi_volume_A3": 11.9}, "nearest_atom_to_that_site_now_A": 2.42, "Cl_to_that_A": 2.78, "host_atoms_well_off_their_sites": 1, "over_the_lowest_form_eV": {"r²SCAN": 0.87}}, {"form": "E", "Cl": {"height_A": -1.45, "neighbours_A": {"Cu": [2.29, 2.3, 2.3, 2.43, 2.44, 2.55]}, "next_atom_beyond_those_A": 2.94, "Voronoi_volume_A3": 14.1, "from_the_nearest_Cu_site_A": 0.65, "Bader_charge_e": -0.56}, "emptiest_Cu_site_before_it_was_emptied": {"height_A": -2.93, "neighbours_A": {"Cu": [2.43, 2.49, 2.5, 2.51, 2.51, 2.53, 2.53, 2.54, 2.55, 2.55, 2.61]}, "next_atom_beyond_those_A": 3.38, "Voronoi_volume_A3": 11.9}, "nearest_atom_to_that_site_now_A": 2.29, "Cl_to_that_A": 4.05, "over_the_lowest_form_eV": {"r²SCAN": 0.97}}], "lowest_form_over_the_lowest_state_of_Cl_here_eV": {"r²SCAN": 0.41, "PBEsol": 0.68, "RPBE": 0.11}, "main_hops": [{"hop": 1, "between_forms": ["one that isn't listed", "one that isn't listed"], "atoms_that_move_A": [["Cu", 2.3]], "Cu_at_the_top": {"height_A": -2.94, "neighbours_A": {"Cu": [2.33, 2.34, 2.36, 2.39, 2.51, 2.62, 2.63, 2.74]}, "next_atom_beyond_those_A": 3.2, "Voronoi_volume_A3": 14.0, "Bader_charge_e": 0.03}, "top_over_the_lowest_form_eV": {"r²SCAN": 1.13}}, {"hop": 2, "between_forms": ["E", "D"], "atoms_that_move_A": [["Cl", 1.68], ["Cu", 1.03]], "Cl_at_the_top": {"height_A": -1.44, "neighbours_A": {"Cu": [2.21, 2.26, 2.29, 2.29]}, "next_atom_beyond_those_A": 2.73, "Voronoi_volume_A3": 14.2, "Bader_charge_e": -0.57}, "top_over_its_two_ends_eV": {"r²SCAN": [0.2, 0.3]}, "top_over_the_lowest_form_eV": {"r²SCAN": 1.17}}], "lowest_route_along_[-101]": {"hops_in_a_repeat": 23, "repeat_A": {"[-101]": 6.32, "[1-21]": 6.57}, "highest_hop": 2, "migration_barrier_eV": {"r²SCAN": 1.17, "PBEsol": 1.18, "RPBE": 1.24}}, "lowest_route_along_[1-21]": {"hops_in_a_repeat": 23, "repeat_A": {"[-101]": 6.32, "[1-21]": 6.57}, "highest_hop": 2, "migration_barrier_eV": {"r²SCAN": 1.17, "PBEsol": 1.18, "RPBE": 1.24}}}, {"defect": "Cl as an interstitial, or on a site beside an interstitial Cu atom", "searched": {"PET-MAD": {"starts": 214, "forms": 92, "paths": 1076}, "r²SCAN": {"forms": 21, "paths": 13, "further_tops_looked_at": 33}}, "forms": [{"form": "A", "Cl": {"height_A": -1.45, "neighbours_A": {"Cu": [2.28, 2.28, 2.28]}, "next_atom_beyond_those_A": 2.62, "Voronoi_volume_A3": 15.1, "from_the_nearest_Cu_site_A": 0.65, "Bader_charge_e": -0.54}, "Cu_atom_farthest_off_a_site": {"height_A": -0.77, "neighbours_A": {"Cu": [2.4, 2.4, 2.4, 2.58, 2.58, 2.58, 2.78, 2.79, 2.79], "N": [2.45, 2.45, 2.46], "Al": [2.92, 2.93, 2.93]}, "next_atom_beyond_those_A": 3.65, "Voronoi_volume_A3": 11.6, "from_the_nearest_Cu_site_A": 1.58}, "Cl_to_that_A": 5.3, "host_atoms_well_off_their_sites": 7, "over_the_lowest_form_eV": {"r²SCAN": 0.0}}, {"form": "B", "Cl": {"height_A": -1.44, "neighbours_A": {"Cu": [2.22, 2.29, 2.37, 2.44, 2.46]}, "next_atom_beyond_those_A": 2.78, "Voronoi_volume_A3": 14.3, "from_the_nearest_Cu_site_A": 0.65, "Bader_charge_e": -0.56}, "Cu_atom_farthest_off_a_site": {"height_A": -0.82, "neighbours_A": {"N": [2.11, 2.55], "Cu": [2.34, 2.34, 2.39, 2.53, 2.56, 2.57, 2.62, 2.73], "Al": [2.59]}, "next_atom_beyond_those_A": 3.18, "Voronoi_volume_A3": 11.3, "from_the_nearest_Cu_site_A": 1.91}, "Cl_to_that_A": 4.33, "host_atoms_well_off_their_sites": 1, "over_the_lowest_form_eV": {"r²SCAN": 0.46}}, {"form": "C", "Cl": {"height_A": -1.41, "neighbours_A": {"Cu": [2.22, 2.26, 2.34, 2.41, 2.52, 2.55]}, "next_atom_beyond_those_A": 2.85, "Voronoi_volume_A3": 13.6, "from_the_nearest_Cu_site_A": 1.63, "Bader_charge_e": -0.58}, "Cu_atom_farthest_off_a_site": {"height_A": -0.82, "neighbours_A": {"N": [2.28, 2.39, 2.8], "Cu": [2.38, 2.4, 2.45, 2.51, 2.53, 2.67, 2.83], "Al": [2.74]}, "next_atom_beyond_those_A": 2.93, "Voronoi_volume_A3": 12.4, "from_the_nearest_Cu_site_A": 1.66}, "Cl_to_that_A": 4.75, "host_atoms_well_off_their_sites": 4, "over_the_lowest_form_eV": {"r²SCAN": 0.51}}, {"form": "D", "Cl": {"height_A": -1.45, "neighbours_A": {"Cu": [2.26, 2.27, 2.31, 2.36, 2.4]}, "next_atom_beyond_those_A": 2.64, "Voronoi_volume_A3": 13.9, "from_the_nearest_Cu_site_A": 0.74, "Bader_charge_e": -0.57}, "Cu_atom_farthest_off_a_site": {"height_A": -0.8, "neighbours_A": {"N": [2.11, 2.6, 2.74], "Cu": [2.3, 2.31, 2.44, 2.44, 2.61], "Al": [2.74]}, "next_atom_beyond_those_A": 2.83, "Voronoi_volume_A3": 12.3, "from_the_nearest_Cu_site_A": 1.61}, "Cl_to_that_A": 3.41, "host_atoms_well_off_their_sites": 4, "over_the_lowest_form_eV": {"r²SCAN": 0.57}}, {"form": "E", "Cl": {"height_A": -1.41, "neighbours_A": {"Cu": [2.24, 2.26, 2.35, 2.45, 2.46, 2.57]}, "next_atom_beyond_those_A": 2.88, "Voronoi_volume_A3": 13.5, "from_the_nearest_Cu_site_A": 0.87, "Bader_charge_e": -0.57}, "Cu_atom_farthest_off_a_site": {"height_A": -0.86, "neighbours_A": {"N": [2.04], "Cu": [2.37, 2.42, 2.44, 2.56, 2.63, 2.74], "Cl": [2.45], "Al": [2.73]}, "next_atom_beyond_those_A": 2.82, "Voronoi_volume_A3": 11.8, "from_the_nearest_Cu_site_A": 1.67}, "Cl_to_that_A": 2.45, "host_atoms_well_off_their_sites": 2, "over_the_lowest_form_eV": {"r²SCAN": 0.64}}], "lowest_form_over_the_lowest_state_of_Cl_here_eV": {"r²SCAN": 0.0, "PBEsol": 0.0, "RPBE": 0.0}, "main_hops": [{"hop": 1, "between_forms": ["one that isn't listed", "B"], "atoms_that_move_A": [["Cu", 1.51], ["Cu", 0.97], ["Cu", 0.82]], "Cu_at_the_top": {"height_A": -0.89, "neighbours_A": {"N": [2.01], "Cl": [2.33], "Cu": [2.38, 2.48, 2.48], "Al": [2.64]}, "next_atom_beyond_those_A": 2.84, "Voronoi_volume_A3": 13.9, "Bader_charge_e": 0.39}, "top_over_the_lowest_form_eV": {"r²SCAN": 0.69}}, {"hop": 2, "between_forms": ["E", "D"], "atoms_that_move_A": [["Cu", 1.15], ["Cu", 0.92]], "Cu_at_the_top": {"height_A": -0.91, "neighbours_A": {"N": [2.1, 2.66], "Cu": [2.26, 2.3, 2.41, 2.53, 2.66], "Al": [2.67]}, "next_atom_beyond_those_A": 2.95, "Voronoi_volume_A3": 13.0, "Bader_charge_e": 0.27}, "top_over_its_two_ends_eV": {"r²SCAN": [0.06, 0.12]}, "top_over_the_lowest_form_eV": {"r²SCAN": 0.69}}, {"hop": 3, "between_forms": ["C", "E"], "atoms_that_move_A": [["Cl", 1.92], ["Cu", 0.97], ["Cu", 0.84]], "Cl_at_the_top": {"height_A": -1.39, "neighbours_A": {"Cu": [2.17, 2.21, 2.34, 2.37, 2.46]}, "next_atom_beyond_those_A": 2.8, "Voronoi_volume_A3": 13.9, "Bader_charge_e": -0.57}, "top_over_its_two_ends_eV": {"r²SCAN": [0.2, 0.07]}, "top_over_the_lowest_form_eV": {"r²SCAN": 0.71}}, {"hop": 4, "between_forms": ["D", "B"], "atoms_that_move_A": [["Cu", 1.63], ["Cu", 1.45], ["Cu", 0.87]], "Cu_at_the_top": {"height_A": -0.94, "neighbours_A": {"Cu": [2.36, 2.38, 2.39, 2.4, 2.48, 2.56, 2.94], "N": [2.47, 2.53, 2.74], "Al": [2.52]}, "next_atom_beyond_those_A": 3.03, "Voronoi_volume_A3": 12.0, "Bader_charge_e": 0.22}, "top_over_its_two_ends_eV": {"r²SCAN": [0.15, 0.26]}, "top_over_the_lowest_form_eV": {"r²SCAN": 0.72}}], "lowest_route_along_[-101]": {"hops_in_a_repeat": 19, "repeat_A": {"[-101]": 6.33, "[1-21]": 6.57}, "highest_hop": 4, "migration_barrier_eV": {"r²SCAN": 0.72, "PBEsol": 0.8, "RPBE": 0.61}}, "lowest_route_along_[1-21]": {"hops_in_a_repeat": 19, "repeat_A": {"[-101]": 6.33, "[1-21]": 6.57}, "highest_hop": 4, "migration_barrier_eV": {"r²SCAN": 0.72, "PBEsol": 0.8, "RPBE": 0.61}}}], "result": {"in the perfect crystal": {"carried_in_r²SCAN_by": "Cl in place of Cu, with one Cu vacancy", "activation_energy_eV": {"r²SCAN": 1.44, "PBEsol": 1.6, "RPBE": 1.25}}, "along [-101]": {"carried_in_r²SCAN_by": "Cl as an interstitial, or on a site beside an interstitial Cu atom", "activation_energy_eV": {"r²SCAN": 0.72, "PBEsol": 0.8, "RPBE": 0.61}}, "along [1-21]": {"carried_in_r²SCAN_by": "Cl as an interstitial, or on a site beside an interstitial Cu atom", "activation_energy_eV": {"r²SCAN": 0.72, "PBEsol": 0.8, "RPBE": 0.61}}, "segregation_energy_eV_negative_if_bound": {"r²SCAN": -1.58, "PBEsol": -1.59, "RPBE": -1.33}, "easiest_top_over_the_lowest_state_in_the_perfect_crystal_eV": {"r²SCAN": -0.86, "PBEsol": -0.79, "RPBE": -0.72}, "easiest_direction_less_the_perfect_crystal_eV": {"r²SCAN": -0.72, "PBEsol": -0.79, "RPBE": -0.64}, "agreement": "The methods agree on the sign. In r²SCAN, PBEsol and RPBE the activation energy is lower along the interface. They span 0.15 eV, or 19% of the largest.", "with_the_segregation_energy_counted": {"about": "That difference plus the segregation energy is the change in the activation energy of the flux of Cl, while it's dilute and in equilibrium with the perfect crystal. A strongly bound one soon fills its sites, and then gains less.", "easiest_direction_less_the_perfect_crystal_eV": {"r²SCAN": -2.3, "PBEsol": -2.39, "RPBE": -1.97}, "agreement": "The methods agree on the sign. In r²SCAN, PBEsol and RPBE that flux has a lower activation energy along the interface. They span 0.42 eV, or 18% of the largest."}, "log10_rates": {"about": "The common logarithm of (kT/h) exp(−E/kT), per second, with that activation energy as E. The prefactor is assumed, and entropies and correlation are left out, so it may be off by a few powers of ten.", "at_100_C": {"easiest direction": {"r²SCAN": 3.2, "PBEsol": 2.1, "RPBE": 4.7, "spread": 2.6}, "perfect crystal": {"r²SCAN": -6.6, "PBEsol": -8.7, "RPBE": -4.0, "spread": 4.7}}, "at_400_C": {"easiest direction": {"r²SCAN": 7.8, "PBEsol": 7.2, "RPBE": 8.6, "spread": 1.4}, "perfect crystal": {"r²SCAN": 2.4, "PBEsol": 1.2, "RPBE": 3.8, "spread": 2.6}}}}, "structures": {"of": "Cl as an interstitial, or on a site beside an interstitial Cu atom, at the interface, relaxed in r²SCAN", "cell_A": [[8.849, 2.1896, 0.0], [-6.3207, 6.5687, 0.0], [0.0, 0.0, 24.7168]], "interface_at_z_A": 12.36, "symbols": "N N N N N N N N N Al Al Al Al Al Al Al Al Al Cu Cu Cu Cu Cu Cu Cu Cu Cu Cu Cu Cu Cu N N N N N N N N N Al Al Al Al Al Al Al Al Al N N N N N N N N N Al Al Al Al Al Al Al Al Al N N N N N N N N N Al Al Al Al Al Al Al Al Al Cu Cu Cu Cu Cu Cu Cu Cu Cu Cu Cu Cu Cu Cu Cu Cu Cu Cu Cu Cu Cu Cu Cu Cu Cu Cu Cu Cu Cu Cu Cu Cu Cu Cu Cu Cu Cu Cu Cu Cu Cu Cu Cu Cu Cu Cu Cu Cu Cu Cu Cu Cu Cu Cu Cu Cu Cu Cu Cu Cu Cu Cu Cu Cu Cu Cu Cu Cu Cu Cu Cu Cu Cu Cu Cu Cl", "lowest_form_A": [[-2.94, 5.58, 20.79], [-0.85, 3.39, 20.79], [-0.0, 6.32, 20.79], [1.27, 1.2, 20.8], [2.1, 4.13, 20.8], [2.95, 7.04, 20.79], [4.22, 1.95, 20.8], [5.05, 4.87, 20.79], [7.16, 2.67, 20.79], [-3.35, 7.28, 21.42], [-1.26, 5.09, 21.43], [-0.41, 8.02, 21.44], [0.83, 2.9, 21.42], [1.68, 5.84, 21.44], [2.53, 8.74, 21.44], [3.79, 3.66, 21.42], [-4.21, 4.38, 21.43], [6.73, 4.37, 21.43], [5.06, 5.32, 23.73], [-5.07, 5.36, 23.77], [-0.0, 0.98, 23.82], [-1.25, 3.17, 23.73], [-2.55, 5.35, 23.73], [2.51, 0.97, 23.88], [1.28, 3.16, 23.88], [0.02, 5.35, 23.77], [-1.28, 7.52, 23.82], [3.79, 3.14, 23.88], [2.55, 5.34, 23.82], [1.26, 7.53, 23.75], [6.32, 3.14, 23.77], [-3.35, 7.31, 13.32], [-1.27, 5.1, 13.33], [-0.45, 8.06, 13.28], [0.85, 2.88, 13.32], [1.66, 5.78, 13.28], [8.9, 2.18, 13.28], [3.76, 3.65, 13.32], [-4.21, 4.36, 13.33], [6.75, 4.38, 13.33], [-2.95, 5.58, 13.9], [-0.84, 3.4, 13.9], [-0.01, 6.35, 13.81], [1.27, 1.18, 13.92], [2.08, 4.13, 13.93], [2.92, 7.02, 13.81], [4.22, 1.95, 13.93], [5.06, 4.85, 13.9], [7.2, 2.66, 13.81], [-2.95, 5.59, 15.8], [-0.84, 3.4, 15.8], [-0.01, 6.33, 15.76], [1.27, 1.2, 15.82], [2.1, 4.12, 15.82], [2.94, 7.04, 15.76], [4.21, 1.95, 15.82], [5.05, 4.85, 15.8], [7.18, 2.66, 15.76], [-3.36, 7.29, 16.41], [-1.26, 5.11, 16.37], [-0.41, 8.02, 16.36], [0.84, 2.9, 16.41], [1.67, 5.84, 16.36], [2.53, 8.74, 16.36], [3.79, 3.64, 16.41], [4.62, 6.56, 16.37], [6.75, 4.36, 16.37], [-3.37, 7.29, 18.31], [-1.26, 5.1, 18.28], [-0.42, 8.02, 18.28], [0.84, 2.9, 18.31], [1.68, 5.83, 18.28], [2.53, 8.74, 18.28], [3.79, 3.64, 18.31], [4.63, 6.56, 18.28], [6.74, 4.36, 18.28], [-2.94, 5.58, 18.88], [-0.85, 3.39, 18.88], [0.0, 6.32, 18.88], [1.26, 1.2, 18.89], [2.1, 4.13, 18.89], [2.95, 7.04, 18.88], [4.22, 1.94, 18.89], [5.06, 4.86, 18.88], [7.16, 2.66, 18.88], [6.33, 4.61, 1.12], [-3.8, 4.61, 1.12], [-5.07, 6.79, 1.18], [-0.01, 2.43, 1.16], [-1.27, 4.62, 1.12], [-2.53, 6.79, 1.16], [2.53, 2.42, 1.2], [1.26, 4.63, 1.18], [0.0, 6.8, 1.15], [5.07, 2.42, 1.18], [3.8, 4.62, 1.16], [2.52, 6.8, 1.15], [7.58, 2.42, 1.15], [-1.27, 1.69, 3.2], [-2.53, 3.88, 3.19], [-3.78, 6.07, 3.2], [1.26, 1.69, 3.22], [-0.01, 3.87, 3.2], [-1.26, 6.06, 3.2], [3.79, 1.69, 3.22], [2.52, 3.88, 3.22], [1.26, 6.07, 3.2], [6.32, 1.69, 3.2], [5.05, 3.89, 3.2], [3.79, 6.08, 3.2], [2.52, 8.26, 3.2], [-2.53, 5.34, 5.28], [2.53, 0.96, 5.27], [1.26, 3.14, 5.27], [-0.01, 5.32, 5.25], [-1.27, 7.53, 5.25], [3.78, 3.16, 5.26], [2.52, 5.34, 5.25], [1.26, 7.53, 5.24], [6.3, 3.16, 5.25], [5.05, 5.35, 5.28], [-5.05, 5.34, 5.25], [-0.0, 0.96, 5.25], [-1.27, 3.14, 5.28], [-1.27, 4.6, 7.34], [-2.53, 6.81, 7.33], [2.52, 2.42, 7.34], [1.26, 4.57, 7.3], [-0.02, 6.78, 7.26], [5.02, 2.43, 7.3], [3.77, 4.6, 7.33], [2.54, 6.79, 7.26], [7.58, 2.44, 7.26], [6.31, 4.61, 7.34], [-3.8, 4.61, 7.34], [-5.04, 6.81, 7.3], [0.0, 2.41, 7.33], [-0.01, 3.92, 9.43], [-1.33, 6.1, 9.39], [3.53, 0.24, 11.47], [2.5, 3.86, 9.45], [1.24, 5.99, 9.22], [6.26, 1.74, 9.22], [5.09, 3.86, 9.43], [3.79, 5.99, 9.39], [2.59, 8.27, 9.22], [-1.21, 1.72, 9.39], [-2.53, 3.88, 9.45], [-3.83, 6.04, 9.43], [1.28, 1.68, 9.45], [0.13, 2.63, 11.47], [-1.29, 4.77, 11.43], [-1.03, 8.68, 11.45], [3.9, 4.39, 11.47], [1.41, 4.97, 11.45], [3.78, 1.71, 9.45], [-3.93, 4.51, 11.43], [0.87, 0.18, 11.45], [6.47, 4.55, 11.43], [2.52, 2.42, 11.59], [1.26, 7.53, 10.9]], "top_of_the_easiest_route_A": [[-2.94, 5.58, 20.79], [-0.85, 3.39, 20.79], [-0.0, 6.32, 20.79], [1.27, 1.2, 20.8], [2.1, 4.13, 20.8], [2.95, 7.04, 20.79], [4.22, 1.95, 20.8], [5.05, 4.87, 20.79], [7.16, 2.67, 20.79], [-3.35, 7.28, 21.42], [-1.26, 5.09, 21.43], [-0.41, 8.02, 21.44], [0.83, 2.9, 21.42], [1.68, 5.84, 21.44], [2.53, 8.74, 21.44], [3.79, 3.66, 21.42], [-4.21, 4.38, 21.43], [6.73, 4.37, 21.43], [5.06, 5.32, 23.73], [-5.07, 5.36, 23.77], [-0.0, 0.98, 23.82], [-1.25, 3.17, 23.73], [-2.55, 5.35, 23.73], [2.51, 0.97, 23.88], [1.28, 3.16, 23.88], [0.02, 5.35, 23.77], [-1.28, 7.52, 23.82], [3.79, 3.14, 23.88], [2.55, 5.34, 23.82], [1.26, 7.53, 23.75], [6.32, 3.14, 23.77], [-3.36, 7.31, 13.32], [-1.23, 5.1, 13.3], [-0.34, 8.06, 13.35], [0.88, 2.93, 13.36], [1.73, 5.86, 13.3], [8.88, 2.2, 13.32], [3.83, 3.68, 13.3], [-4.19, 4.4, 13.33], [6.77, 4.39, 13.36], [-2.91, 5.62, 13.86], [-0.81, 3.42, 13.9], [0.03, 6.34, 13.86], [1.3, 1.22, 13.92], [2.15, 4.14, 13.9], [2.98, 7.07, 13.94], [4.26, 1.96, 13.81], [5.08, 4.88, 13.9], [7.2, 2.7, 13.94], [-2.92, 5.6, 15.79], [-0.82, 3.41, 15.81], [0.03, 6.32, 15.78], [1.28, 1.22, 15.82], [2.13, 4.14, 15.8], [2.97, 7.06, 15.82], [4.24, 1.96, 15.76], [5.08, 4.88, 15.81], [7.2, 2.69, 15.84], [-3.34, 7.31, 16.37], [-1.24, 5.12, 16.38], [-0.4, 8.03, 16.36], [0.86, 2.93, 16.4], [1.7, 5.84, 16.4], [2.55, 8.77, 16.42], [3.82, 3.65, 16.38], [4.66, 6.58, 16.39], [6.76, 4.39, 16.4], [-3.35, 7.3, 18.29], [-1.25, 5.11, 18.29], [-0.41, 8.02, 18.28], [0.86, 2.92, 18.3], [1.7, 5.84, 18.3], [2.54, 8.76, 18.31], [3.8, 3.65, 18.3], [4.65, 6.57, 18.3], [6.75, 4.38, 18.3], [-2.93, 5.6, 18.88], [-0.83, 3.4, 18.88], [0.01, 6.32, 18.88], [1.28, 1.21, 18.89], [2.12, 4.14, 18.89], [2.96, 7.05, 18.89], [4.23, 1.94, 18.89], [5.07, 4.87, 18.88], [7.17, 2.67, 18.88], [6.3, 4.59, 1.1], [-3.83, 4.59, 1.11], [-5.1, 6.77, 1.17], [-0.04, 2.41, 1.15], [-1.3, 4.6, 1.1], [-2.56, 6.77, 1.15], [2.5, 2.4, 1.2], [1.24, 4.61, 1.17], [-0.02, 6.78, 1.14], [5.04, 2.39, 1.17], [3.77, 4.6, 1.16], [2.5, 6.78, 1.15], [7.56, 2.39, 1.14], [-1.32, 1.65, 3.18], [-2.59, 3.84, 3.16], [-3.84, 6.03, 3.19], [1.2, 1.65, 3.2], [-0.07, 3.84, 3.18], [-1.32, 6.02, 3.17], [3.74, 1.66, 3.2], [2.46, 3.86, 3.21], [1.21, 6.03, 3.2], [6.28, 1.64, 3.19], [5.01, 3.85, 3.19], [3.74, 6.04, 3.2], [2.48, 8.22, 3.2], [-2.61, 5.27, 5.24], [2.45, 0.91, 5.24], [1.17, 3.1, 5.24], [-0.09, 5.27, 5.22], [-1.35, 7.47, 5.21], [3.7, 3.11, 5.24], [2.45, 5.29, 5.27], [1.2, 7.47, 5.23], [6.24, 3.09, 5.22], [4.97, 5.28, 5.27], [-5.12, 5.29, 5.26], [-0.07, 0.9, 5.24], [-1.35, 3.08, 5.23], [-1.37, 4.49, 7.27], [-2.65, 6.71, 7.27], [2.39, 2.38, 7.28], [1.14, 4.54, 7.29], [-0.12, 6.72, 7.22], [4.92, 2.36, 7.24], [3.67, 4.53, 7.35], [2.45, 6.73, 7.3], [7.5, 2.35, 7.25], [6.22, 4.5, 7.3], [-3.89, 4.51, 7.34], [-5.15, 6.73, 7.3], [-0.1, 2.34, 7.3], [-0.08, 3.78, 9.41], [-1.4, 5.85, 9.22], [3.55, 1.68, 9.24], [2.36, 3.83, 9.44], [1.14, 6.04, 9.27], [6.21, 1.65, 9.18], [4.97, 3.82, 9.37], [3.65, 5.92, 9.48], [2.36, 8.2, 9.33], [-1.35, 1.58, 9.37], [-2.6, 3.73, 9.41], [-3.99, 5.89, 9.4], [1.13, 1.57, 9.39], [1.08, 2.91, 11.44], [-1.2, 4.62, 11.42], [0.44, 8.22, 11.51], [3.76, 4.2, 11.44], [1.39, 5.27, 11.46], [2.79, 7.19, 11.42], [-3.76, 4.32, 11.45], [-0.11, 0.8, 11.47], [6.5, 4.38, 11.45], [2.38, 0.69, 11.44], [-1.6, 7.33, 10.91]]}, "run_times": ["search for forms and paths on the learned potential PET-MAD, 27 runs (107 to 161 atoms): 2 to 2,142 s each on 8 vCPUs (AMD EPYC, Intel Xeon).", "search for forms and paths on the learned potential PET-MAD, 2 runs (159 to 161 atoms): 6,793 to 8,417 s each on 16 vCPUs (Intel Xeon).", "force constants on the learned potential PET-MAD, from which DFT's optimiser starts, 22 runs (159 to 161 atoms): 75 to 271 s each on 8 vCPUs (AMD EPYC, Intel Xeon).", "r²SCAN relaxations of forms, paths and saddles in the DFT code, 31 runs (159 to 161 atoms): 10 to 145 s each on one H100.", "r²SCAN single point, with a search for lower electronic states, in the DFT code, 23 runs (107 to 161 atoms): 36 to 60 s each on one H100.", "PBEsol stresses of the perfect crystal, for its lattice, in the DFT code (1 atoms): 4 s on 16 vCPUs (AMD EPYC).", "PBEsol single point, with a search for lower electronic states, in the DFT code, 12 runs (107 to 161 atoms): 25 to 39 s each on one H100.", "RPBE stresses of the perfect crystal, for its lattice, in the DFT code (1 atoms): 5 s on 16 vCPUs (AMD EPYC).", "RPBE single point, with a search for lower electronic states, in the DFT code, 12 runs (107 to 161 atoms): 23 to 41 s each on one H100.", "r²SCAN single point, with a search for lower electronic states, in the DFT code (160 atoms): 44 s on one H200.", "PBEsol single point, with a search for lower electronic states, in the DFT code (160 atoms): 29 s on one H200.", "RPBE single point, with a search for lower electronic states, in the DFT code (160 atoms): 29 s on one H200.", "r²SCAN relaxations of forms, paths and saddles in the DFT code, 5 runs (107 to 108 atoms): 175 to 433 s each on 8 vCPUs (AMD EPYC, Intel Xeon)."]}